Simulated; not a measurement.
{"formula": "RaMoN3", "space_group": "C2/m", "property": "effective masses", "method": {"name": "r²SCAN without spin–orbit coupling or phonons, as the bare bands' conductivity masses, averaged over each edge's carriers at 300 K", "program": "The DFT code and BoltzTraP2 26.3.1", "known_error": "We have no test on bands as narrow as its electrons', whose masses depend strongly on the functional, and whose real carriers often hop as small polarons, while in our tests the holes' masses of nine semiconductors were 13% off HSE06's."}, "notes": ["A carrier's mass is the harmonic mean over directions.", "The distance to the next band is the least at one k-point, among the states within 0.1 eV of the edge.", "Coordinates of k are in the reciprocal axes of the conventional cell.", "The remaining notes are on the crystal's structure and ground state.", "Nearly all the compounds of Ra from which the hull is built are copies of like elements' compounds, so a missing competing phase is likelier than usual."], "caution": "Some of these results are doubtful; see the notes after them.", "values": {"electron_mass_mₑ": 3.1, "electron_masses_by_direction_mₑ": {"along b": 1.1, "at 20° from [101]": 17, "at 18° from [10−1]": 35}, "electron_density_of_states_mass_mₑ": 6.6, "effective_density_of_conduction_states_at_300_K_per_cm3": 4.3e+20, "conduction_bottom_at": "near k = (0.6, 0, 0.2)", "distance_to_the_next_conduction_band_eV": 0.9, "hole_mass_mₑ": 2.3, "hole_masses_by_direction_mₑ": {"at 6° from the normal to the bc plane": 2.0, "along b": 2.2, "at 6° from c": 3.1}, "hole_density_of_states_mass_mₑ": 3.7, "effective_density_of_valence_states_at_300_K_per_cm3": 1.8e+20, "valence_top_at": "near k = (0.27, 0, −0.09)", "distance_to_the_next_valence_band_eV": 0.43}, "structure": {"cell": {"a": 13.611, "b": 3.954, "c": 6.719, "beta": 105.02}, "sites": [["Ra", "4i", 0.1036, 0, 0.3184], ["Mo", "4i", 0.3376, 0, 0.1164], ["N", "4i", 0.1883, 0, 0.9814], ["N", "4i", 0.3525, 0, 0.3856], ["N", "4i", 0.4698, 0, 0.0621]], "relaxed_in": "r²SCAN", "starting_structure": "a guess, made by putting other elements into another crystal's structure, with its cell estimated from like compounds, by learned potentials and a fit to DFT's volumes"}, "ground_state": {"method": "r²SCAN", "program": "dft", "energy_above_hull_meV_per_atom": 37, "magnetic_order": "none"}, "notes_on_the_results": {"notes": ["HSE06 puts the conduction bottom at zone-boundary point k = (1, 0, 0), so the electrons' masses may differ from these.", "HSE06 puts the valence top at zone-boundary point k = (0.5, 0.5, −0.5), so the holes' masses may differ from these.", "The remaining notes are on the crystal's structure and ground state.", "At its size, the gap in r²SCAN is typically 20 to 40% too narrow, by our tests, and can be under half the real one."]}, "run_times": {"this_property": ["r²SCAN single point with band energies, 5 runs (10 atoms, 135 k-points): from 12 s (bands at 86 k-points) to 26 s (bands at 320 k-points) on 16 vCPUs, summing to 99 s.", "r²SCAN single point with band energies (10 atoms, 135 k-points, bands at 2 k-points): 19 s on 4 vCPUs (Intel Xeon).", "BoltzTraP2, band interpolation and Boltzmann transport (10 atoms, 3 bands, 595 irreducible k-points): 7 s on 4 vCPUs (Intel Xeon).", "Together these used 28 vCPU-minutes."]}}